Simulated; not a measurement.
{"series": "Selective deposition: RuO₄ [ruthenium tetroxide] on a layer of HexSH [hexanethiol] on each surface", "what_changes": "the surface", "about": "These values are gathered from the members' own records, and the series may have further members that aren't given here. A pair of members is compared in the methods that have both. The methods disagree on it if two put it in opposite orders, each by more than any stated margin, and it's otherwise too close to tell if one is within that margin. Signs are counted likewise. A percentage is null where the mean size is within the margin. Agreement between methods doesn't show that they're right.", "quantities": [{"quantity": "the whole precursor's adsorption energy on the full layer, in eV", "methods_and_checks": ["Plane-wave PAW DFT on slabs in the DFT code. Learned potentials proposed the structures, r²SCAN+rVV10 converged them, and any other method is a single point on those. Energies have no zero-point terms. Each member has the fastest of its searched reactions, by transition-state theory at 250 °C and 10 Pa, so the sort can change along the series. A product can fall back until its by-product leaves, or until a further step uses it up, which is assumed to take a second. An H atom that splits off an arriving molecule on a metal is assumed not to return. The layer is one packing in a small periodic cell, on an ideal slab, and a missing molecule repeats in every cell. A real layer has a range of gaps, and boundaries and dirt, and can spread aside to make room. A co-reactant can also change it, as by hydrolysing a silane's remaining ligands. So these numbers don't say whether a real film grows. No barrier in a layer has been checked against a measurement. Forty cases on layers were searched again, from another seed and with twice the effort. In r²SCAN+rVV10, 76 bound states moved by 0.06 eV on average (5% of the binding), and three were lower by 0.2 to 0.9 eV. 126 reactions' tops moved by 0.15 eV (13% of their mean distance from the gas's level): 12 were lower by 0.2 to 1.3 eV, and 14 higher by 0.2 to 1.0. So the fastest rate at 250 °C moved over a hundredfold on 17 of 75 faces. Both searches share their potentials and their rules for sites, and can miss the same path. These are calculated steps on ideal slabs, and no forecast of whether or where a film grows, even where the methods agree. A rule that we built on such steps called 22 of 50 published cases of selective deposition rightly (44%), where always saying “no selectivity” gets 25."], "members": [{"member": "bare Ru(0001)", "note": "It's held by a transfer of charge, with no bond, and so this depends on its coverage.", "r²SCAN+rVV10": -1.12, "rev-vdW-DF2": -0.94, "optB88-vdW": -1.11}, {"member": "bare TiN(100)", "r²SCAN+rVV10": -0.57, "rev-vdW-DF2": -0.43, "optB88-vdW": -0.59}]}, {"quantity": "the energy of the fastest reaction's top on the full layer, from the reactants, in eV", "methods_and_checks": ["Plane-wave PAW DFT on slabs in the DFT code. Learned potentials proposed the structures, r²SCAN+rVV10 converged them, and any other method is a single point on those. Energies have no zero-point terms. Each member has the fastest of its searched reactions, by transition-state theory at 250 °C and 10 Pa, so the sort can change along the series. A product can fall back until its by-product leaves, or until a further step uses it up, which is assumed to take a second. An H atom that splits off an arriving molecule on a metal is assumed not to return. The layer is one packing in a small periodic cell, on an ideal slab, and a missing molecule repeats in every cell. A real layer has a range of gaps, and boundaries and dirt, and can spread aside to make room. A co-reactant can also change it, as by hydrolysing a silane's remaining ligands. So these numbers don't say whether a real film grows. No barrier in a layer has been checked against a measurement. Forty cases on layers were searched again, from another seed and with twice the effort. In r²SCAN+rVV10, 76 bound states moved by 0.06 eV on average (5% of the binding), and three were lower by 0.2 to 0.9 eV. 126 reactions' tops moved by 0.15 eV (13% of their mean distance from the gas's level): 12 were lower by 0.2 to 1.3 eV, and 14 higher by 0.2 to 1.0. So the fastest rate at 250 °C moved over a hundredfold on 17 of 75 faces. Both searches share their potentials and their rules for sites, and can miss the same path. These are calculated steps on ideal slabs, and no forecast of whether or where a film grows, even where the methods agree. A rule that we built on such steps called 22 of 50 published cases of selective deposition rightly (44%), where always saying “no selectivity” gets 25."], "members": [{"member": "bare Ru(0001)", "note": "[C₆H₁₃S]* + RuO₄ → [C₆H₁₃S]ORuO₃*, where the inhibitor's group is in square brackets. Its top is a constrained structure, and no saddle.", "r²SCAN+rVV10": -0.49, "rev-vdW-DF2": 0.03, "optB88-vdW": -0.19}, {"member": "bare TiN(100)", "note": "[C₆H₁₂S]H* + RuO₄ → [C₆H₁₂S]ORuO₂(OH)*, where the inhibitor's group is in square brackets. Its top is a constrained structure, and no saddle.", "rev-vdW-DF2": 1.09, "optB88-vdW": 0.91}]}, {"quantity": "the whole precursor's adsorption energy on the layer with one molecule missing, in eV", "methods_and_checks": ["Plane-wave PAW DFT on slabs in the DFT code. Learned potentials proposed the structures, r²SCAN+rVV10 converged them, and any other method is a single point on those. Energies have no zero-point terms. Each member has the fastest of its searched reactions, by transition-state theory at 250 °C and 10 Pa, so the sort can change along the series. A product can fall back until its by-product leaves, or until a further step uses it up, which is assumed to take a second. An H atom that splits off an arriving molecule on a metal is assumed not to return. The layer is one packing in a small periodic cell, on an ideal slab, and a missing molecule repeats in every cell. A real layer has a range of gaps, and boundaries and dirt, and can spread aside to make room. A co-reactant can also change it, as by hydrolysing a silane's remaining ligands. So these numbers don't say whether a real film grows. No barrier in a layer has been checked against a measurement. Forty cases on layers were searched again, from another seed and with twice the effort. In r²SCAN+rVV10, 76 bound states moved by 0.06 eV on average (5% of the binding), and three were lower by 0.2 to 0.9 eV. 126 reactions' tops moved by 0.15 eV (13% of their mean distance from the gas's level): 12 were lower by 0.2 to 1.3 eV, and 14 higher by 0.2 to 1.0. So the fastest rate at 250 °C moved over a hundredfold on 17 of 75 faces. Both searches share their potentials and their rules for sites, and can miss the same path. These are calculated steps on ideal slabs, and no forecast of whether or where a film grows, even where the methods agree. A rule that we built on such steps called 22 of 50 published cases of selective deposition rightly (44%), where always saying “no selectivity” gets 25."], "members": [{"member": "bare Ru(0001)", "r²SCAN+rVV10": -4.23, "rev-vdW-DF2": -3.62, "optB88-vdW": -3.74}]}]}